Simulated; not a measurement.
{"material": "amorphous Al₄₄Si₃₂Sc₂₄ oxide", "family": "silicate, aluminate and oxynitride glasses", "design": {"Al": 44, "Mg": 0, "Sr": 0, "La": 0, "Y": 0, "Sc": 24, "Ta": 0, "Ti": 0, "nitrogen": 0}, "nominal_atomic_percent": {"Al": 16.54, "Si": 12.03, "Sc": 9.02, "O": 62.41}, "method": "One small cell of this glass, which a learned potential quenched from the melt. r²SCAN in the DFT code relaxed the atoms without spin, in a cell whose volume the potential had set, and HSE06 was run on the result. A gap lies between a cell's highest filled and lowest empty levels at Γ, so tail and defect states count. The formation energy is from the elements' crystals and O₂ and N₂ molecules, with no correction. The quench is many orders of magnitude faster than any real melt's, and the glass has no hydrogen or pores, so a deposited film may be denser or lighter. This composition may crystallise or unmix when it is really melted.", "check_against_measurements": "None of these values has been checked against measurements.", "atoms_in_the_cell": {"Al": 13, "O": 50, "Sc": 7, "Si": 10}, "shows_crystalline_order": false, "formation_energy_ev_per_atom": -3.164, "r2scan_gap_ev": 3.992, "hse06_gap_ev": 5.315, "relaxation": {"converged": true, "steps": 8, "energy_change_ev": -0.125, "largest_force_left_ev_per_angstrom": 0.016}, "structure_from_the_learned_potential": {"cubic_cell_side_angstrom": 10.062, "positions_angstrom": {"Al": [[5.214, 5.292, 2.959], [5.063, 7.727, 0.607], [6.818, 3.071, 3.755], [1.168, 4.532, 3.627], [2.035, 1.74, 9.903], [3.243, 9.791, 7.698], [3.853, 4.451, 5.349], [8.015, 4.538, 6.664], [7.494, 0.018, 4.134], [8.795, 2.572, 9.562], [9.305, 2.492, 4.884], [4.264, 2.21, 8.149], [5.618, 6.692, 6.281]], "O": [[8.908, 9.073, 4.002], [5.158, 3.803, 4.227], [6.653, 0.066, 5.67], [2.473, 1.319, 8.024], [6.961, 5.701, 0.399], [8.44, 3.717, 8.2], [6.138, 7.023, 4.652], [3.777, 5.849, 3.921], [9.86, 6.038, 9.185], [2.8, 9.694, 6.034], [7.347, 9.297, 8.039], [5.715, 2.161, 2.371], [5.181, 8.242, 6.964], [1.814, 5.286, 2.075], [3.929, 1.67, 9.923], [0.315, 0.833, 5.204], [0.497, 2.616, 9.384], [3.396, 8.184, 1.187], [4.923, 0.518, 7.69], [1.05, 6.167, 4.397], [4.17, 5.732, 6.586], [8.643, 8.318, 0.099], [2.51, 3.616, 4.412], [0.398, 3.127, 6.355], [8.211, 3.45, 0.892], [0.347, 8.155, 5.973], [5.433, 7.006, 2.221], [6.972, 4.675, 2.799], [0.985, 7.675, 0.843], [6.064, 9.18, 0.255], [4.778, 6.592, 9.354], [4.256, 4.507, 1.583], [3.734, 3.098, 6.662], [5.698, 3.032, 8.889], [6.712, 5.624, 7.134], [7.956, 1.66, 3.823], [1.581, 8.955, 3.851], [7.745, 3.458, 5.349], [4.014, 8.504, 3.904], [1.661, 0.158, 0.472], [2.63, 8.481, 8.756], [7.881, 0.973, 9.879], [2.311, 2.862, 1.345], [3.203, 1.076, 3.986], [2.51, 4.82, 9.493], [9.111, 6.056, 1.655], [9.25, 5.696, 6.306], [6.359, 9.307, 3.078], [9.938, 3.466, 3.594], [1.539, 5.96, 7.038]], "Sc": [[2.5, 7.067, 3.003], [3.109, 6.369, 8.224], [0.432, 4.418, 8.136], [6.053, 5.006, 8.944], [5.841, 1.657, 0.485], [2.008, 2.069, 5.966], [3.821, 2.623, 2.905]], "Si": [[7.56, 9.402, 9.645], [2.983, 9.637, 4.452], [7.91, 4.938, 1.453], [9.601, 6.992, 0.375], [2.123, 8.72, 0.29], [0.49, 6.523, 5.915], [6.103, 9.578, 7.042], [0.194, 9.297, 4.793], [2.706, 4.419, 0.998], [5.571, 8.021, 3.536]]}}, "structure_relaxed_by_dft": {"cubic_cell_side_angstrom": 10.062, "positions_angstrom": {"Al": [[5.206, 5.273, 2.955], [5.082, 7.712, 0.605], [6.821, 3.064, 3.752], [1.16, 4.511, 3.632], [2.027, 1.742, 9.913], [3.269, 9.802, 7.698], [3.853, 4.416, 5.369], [8.008, 4.538, 6.649], [7.496, 0.009, 4.119], [8.804, 2.575, 9.563], [9.3, 2.498, 4.864], [4.264, 2.217, 8.16], [5.621, 6.701, 6.296]], "O": [[8.904, 9.055, 4.015], [5.155, 3.792, 4.22], [6.626, 0.042, 5.647], [2.491, 1.327, 8.041], [6.97, 5.755, 0.407], [8.432, 3.715, 8.19], [6.151, 7.033, 4.672], [3.789, 5.842, 3.953], [9.808, 6.005, 9.195], [2.822, 9.735, 6.03], [7.36, 9.302, 8.011], [5.712, 2.181, 2.354], [5.159, 8.247, 6.98], [1.815, 5.303, 2.102], [3.938, 1.653, 9.953], [0.307, 0.823, 5.197], [0.498, 2.637, 9.378], [3.394, 8.171, 1.175], [4.937, 0.531, 7.703], [1.074, 6.15, 4.423], [4.187, 5.715, 6.595], [8.628, 8.317, 0.071], [2.508, 3.608, 4.421], [0.4, 3.109, 6.334], [8.194, 3.475, 0.869], [0.331, 8.151, 5.977], [5.421, 7.005, 2.239], [6.971, 4.679, 2.791], [0.978, 7.668, 0.762], [6.068, 9.177, 0.23], [4.789, 6.577, 9.353], [4.233, 4.501, 1.612], [3.723, 3.091, 6.67], [5.669, 3.07, 8.912], [6.733, 5.641, 7.133], [7.957, 1.652, 3.814], [1.589, 8.945, 3.873], [7.743, 3.457, 5.338], [4.018, 8.482, 3.933], [1.649, 0.148, 0.465], [2.668, 8.485, 8.752], [7.865, 0.978, 9.862], [2.295, 2.887, 1.335], [3.213, 1.05, 3.935], [2.502, 4.845, 9.507], [9.108, 6.072, 1.658], [9.3, 5.645, 6.328], [6.347, 9.307, 3.07], [9.905, 3.486, 3.577], [1.559, 5.986, 7.054]], "Sc": [[2.498, 7.032, 3.077], [3.132, 6.374, 8.231], [0.399, 4.441, 8.127], [6.108, 5.012, 8.948], [5.842, 1.678, 0.465], [1.987, 2.055, 5.983], [3.819, 2.609, 2.884]], "Si": [[7.558, 9.409, 9.618], [2.994, 9.635, 4.443], [7.909, 4.96, 1.447], [9.583, 6.989, 0.359], [2.127, 8.719, 0.278], [0.505, 6.527, 5.934], [6.092, 9.583, 7.035], [0.189, 9.297, 4.797], [2.695, 4.439, 1.01], [5.581, 8.018, 3.542]]}}, "run_times": ["a learned potential's quench at 7 K/ps in LAMMPS, 4 melts to a run, 4 runs (399 atoms): 4,162 to 4,212 s each on 4 vCPUs (AMD EPYC).", "a learned potential's quench of 6 small cells in LAMMPS (80 atoms): 238 s on 4 vCPUs (AMD EPYC).", "r²SCAN relaxation, 6 runs (77 to 80 atoms): 22 to 66 s each on 16 vCPUs (AMD EPYC, Intel Xeon).", "r²SCAN single point, 6 runs (77 to 80 atoms): 7 to 12 s each on 16 vCPUs (AMD EPYC, Intel Xeon).", "HSE06 single point, 6 runs (77 to 80 atoms): 12 to 17 s each on 16 vCPUs (AMD EPYC)."]}